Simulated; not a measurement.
{"formula": "Fr2CuAsS4", "space_group": "P-1", "property": "Bader charges", "method": {"name": "r²SCAN+rVV10, with Bader's analysis of the density", "program": "our DFT code", "known_error": "In our tests on over 100 crystals, our DFT code's and VASP's mean charges of an element differed by 0.01 e in the median, and by about 0.3 e at most, in perchlorates, where our DFT code's match a calculation with all the electrons."}, "notes": ["Sites are numbered by element in the order of the structure's list, and are given only where an element's atoms differ by 0.05 e or more.", "A Bader charge is not an oxidation state: in a salt it's usually smaller, and in an alloy it also counts how the atoms share the space.", "Our own script averages the atoms' charges, and gives any maximum of the density on a bond between two like atoms of a non-metal or metalloid to those atoms.", "The values leave out spin–orbit coupling.", "The remaining notes are on the crystal's structure and ground state.", "Nearly all the compounds of Fr from which the hull is built are copies of like elements' compounds, so a missing competing phase is likelier than usual.", "r²SCAN+rVV10 puts Cu's and Ag's filled d levels too high, so such a compound's gap is typically 0.6 to 1.1 eV too narrow, and can close."], "structure": {"cell": {"a": 6.578, "b": 7.305, "c": 10.509, "alpha": 74.42, "beta": 77.82, "gamma": 73.38}, "sites": [["Fr", "2i", 0.2063, 0.2508, 0.091], ["Fr", "2i", 0.278, -0.0022, 0.6966], ["Cu", "2i", 0.1272, 0.5732, 0.5701], ["As", "2i", 0.3562, 0.6246, 0.2774], ["S", "2i", 0.2307, 0.8346, 0.4058], ["S", "2i", 0.2329, 0.3661, 0.3939], ["S", "2i", 0.2456, 0.7459, 0.0851], ["S", "2i", 0.291, 0.4607, 0.7511]], "relaxed_in": "r²SCAN+rVV10", "starting_structure": "a guess, made by putting other elements into another crystal's structure, with its cell estimated from like compounds, by learned potentials and a fit to DFT's volumes"}, "values": {"mean_charges_e": {"Fr": 0.82, "Cu": 0.53, "As": 1.16, "S": -0.83}, "charges_of_unlike_sites_e": {"S1": -0.82, "S2": -0.8, "S3": -0.89, "S4": -0.82}, "mean_basin_volumes_Å3": {"Fr": 40.1, "Cu": 14.5, "As": 14.6, "S": 30.3}}, "ground_state": {"method": "r²SCAN+rVV10", "program": "our DFT code", "energy_above_hull_meV_per_atom": 16, "magnetic_order": "none"}, "run_times": {"this_property": ["Our DFT code, r²SCAN+rVV10 single point with Bader charges (16 atoms, 90 k-points): 52 s on 16 vCPUs (Intel Xeon)."]}}